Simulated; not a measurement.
{"subject": "Segregation of S to the Σ3 (111)[1-10] symmetric tilt boundary of Cu (fcc)", "series": ["Guests at the Σ3 (111)[1-10] symmetric tilt boundary of Cu (fcc), in which the guest changes", "S at the grain boundaries of Cu (fcc), in which the boundary changes", "S at the Σ3 (111)[1-10] symmetric tilt boundary of fcc metals, in which the host changes"], "method": "Plane-wave PAW r²SCAN, at a cutoff of 450 eV, with no spin–orbit coupling, zero-point energy or entropy. The periodic cell has 144 sites and one guest for every 0.66 nm² of the boundary, 8.8 Å from its images. Its size is fixed, and its second boundary, whose atoms are held, is 12.4 Å away. The learned potential PET-MAD proposed forms at the boundary from 33 starts. r²SCAN relaxed 3 of those forms, mostly the likeliest to be lowest. The perfect crystal, in a cell of 108 sites, was searched likewise. The starts had the guest both on sites and in holes, and an atom that it replaces goes to the perfect crystal. A guest beside a vacancy wasn't tried, and a large one may lie lower there. Relaxations ran to 0.015 eV/Å, looser than the program's default, on 6 k-points with a Gaussian smearing of 0.25 eV. Each energy is a single point on 35 k-points, at a smearing of 0.15 eV, with a search for lower electronic states, extrapolated to no smearing. In those the program solves a few k-points and interpolates to the rest, which isn't its default, and the search's trials take a coarser mesh. The other cells' meshes are about as dense. The other methods are such single points on r²SCAN's lowest structures, scaled to their own volume of Cu: PBEsol (360 eV, lengths × 0.9964) and RPBE (360 eV, lengths × 1.0269). Neighbours are an element's atoms up to 1.25 times as far as its nearest. A segregation energy is a form's energy less that of the guest's lowest form in the perfect crystal, so a negative one means that the boundary binds it. Whether the guest would dissolve or precipitate isn't tested.", "known_errors": "In our tests on 14 cases in metals, twice the area moved the lowest segregation energy by 0.04 eV on average (6% of the mean size, and at most 0.20 eV), and the change in the work of separation by 0.05 eV on average (5% of the mean size, and at most 0.39 eV). Harder searches on other potentials found a form over 0.05 eV lower, in the bulk or at the boundary, in none of 40 random cases, and on the faces in 1 of 40.", "lab_check": "This sort missed its lab check, of segregation energies in metals. Differences between guests' enthalpies in one metal were off by 0.43 eV, or 139% of their measured size. The median of three of our higher-energy boundaries stood for a polycrystal. Ours is the lowest site's energy at 0 K, while a measurement is made hot, and averages over many sites.", "clean_boundary": {"method": "r²SCAN", "crystal": "fcc", "sigma": 3, "disorientation_deg": 60.0, "energy_J_m2": 0.024, "excess_volume_A": -0.0, "work_of_separation_J_m2": 3.15, "roomiest_hole_radius_A": 1.79, "roomiest_hole_radius_in_the_bulk_A": 1.79, "repeat_in_coincidence_cells": 1, "found_by": "A search of 3,379 trials on interatomic potentials, ranked by the learned PET-MAD, varied the grains' slide, the boundary's number of atoms and its repeat, at the crystal's composition. r²SCAN relaxed the lowest candidates, and this is the lowest of those that ended soundly, or the simplest that ties with it."}, "in_the_perfect_crystal": [{"form": "in place of Cu", "r²SCAN": {"site_without_the_guest": {"neighbours": "12 Cu at a mean 2.53 Å", "Voronoi_volume_A3": 11.4}, "guest_to_neighbours_A": {"Cu": [2.55, 2.55, 2.55, 2.56, 2.56, 2.56, 2.56, 2.56, 2.57, 2.57, 2.57, 2.57]}, "guest_Voronoi_volume_A3": 11.9, "largest_move_of_the_host_A": 0.04, "guest_Bader_charge_e": -0.75}}, {"form": "interstitial", "r²SCAN": {"nearest_site_of_the_clean_cell_A": 1.5, "guest_to_neighbours_A": {"Cu": [2.08, 2.12, 2.13, 2.14, 2.16, 2.23]}, "guest_Voronoi_volume_A3": 9.6, "largest_move_of_the_host_A": 0.58, "guest_Bader_charge_e": -0.8, "above_the_lowest_eV": 1.96}}], "at_the_boundary": [{"form": "in place of Cu, 2.1 Å from the plane", "such_places_per_nm2": 36.13, "r²SCAN": {"site_without_the_guest": {"neighbours": "12 Cu at a mean 2.53 Å", "Voronoi_volume_A3": 11.4}, "guest_to_neighbours_A": {"Cu": [2.53, 2.53, 2.53, 2.55, 2.56, 2.56, 2.56, 2.56, 2.56, 2.6, 2.6, 2.6]}, "guest_Voronoi_volume_A3": 11.9, "largest_move_of_the_host_A": 0.06, "guest_Bader_charge_e": -0.75, "segregation_energy_eV": -0.01}}, {"form": "in place of Cu, on the plane", "such_places_per_nm2": 18.06, "r²SCAN": {"site_without_the_guest": {"neighbours": "12 Cu at a mean 2.53 Å", "Voronoi_volume_A3": 11.4}, "guest_to_neighbours_A": {"Cu": [2.56, 2.56, 2.56, 2.56, 2.56, 2.56, 2.56, 2.56, 2.57, 2.57, 2.57, 2.57]}, "guest_Voronoi_volume_A3": 11.9, "largest_move_of_the_host_A": 0.06, "guest_Bader_charge_e": -0.75, "segregation_energy_eV": -0.01}}, {"form": "interstitial, 1.0 Å from the plane", "such_places_per_nm2": 108.38, "r²SCAN": {"nearest_site_of_the_clean_cell_A": 1.53, "guest_to_neighbours_A": {"Cu": [2.08, 2.09, 2.14, 2.15, 2.23, 2.23]}, "guest_Voronoi_volume_A3": 9.6, "largest_move_of_the_host_A": 0.57, "guest_Bader_charge_e": -0.79, "segregation_energy_eV": 1.87}}], "lowest_form": {"segregation_energy_eV": {"r²SCAN": -0.01, "PBEsol": -0.02, "RPBE": -0.01}, "agreement": "In r²SCAN, PBEsol and RPBE the value is within 0.05 eV of zero."}, "cohesion": {"method": "The cell is parted at the weakest cut that was found for the clean boundary (others may be as weak) by 13 Å of vacuum, with a dipole correction, and relaxed. The change in the work of separation is the guest's energy on the faces less that in its lowest form at the boundary (Rice and Wang's measure), so a positive one strengthens it and a negative one embrittles it. This is ideal brittle parting, with no plasticity, and it matters only as far as the guest gathers there. r²SCAN relaxed 3 of the potential's forms on the faces.", "lab_check": "This sort passed its lab check, of the sign of a guest's effect on cohesion in metals. Most of those measurements are loose, and the size of the change is unchecked.", "with_the_guest_in_its_lowest_form_on_or_just_under_either_face": {"form": "added, 1.7 Å beyond the outermost plane of a face", "r²SCAN": {"guest_to_neighbours_A": {"Cu": [2.21, 2.21, 2.21]}, "largest_move_of_the_host_A": 0.12, "guest_Bader_charge_e": -0.64, "change_in_work_function_eV": 0.3, "segregation_energy_eV": -2.22}, "change_in_work_of_separation_eV_per_guest": {"r²SCAN": -2.2, "PBEsol": -1.95, "RPBE": -1.99}, "at_this_coverage": {"r²SCAN": {"J_m2": -0.53, "percent_of_the_clean_work": -16.8}}, "agreement": "The methods agree on the sign. In r²SCAN, PBEsol and RPBE it lowers the work of separation of the boundary. They span 0.25 eV, or 11% of the largest."}, "with_the_guest_left_where_that_cut_finds_it": {"form": "in place of Cu, 0.3 Å beyond the outermost plane of a face", "r²SCAN": {"site_without_the_guest": {"neighbours": "9 Cu at a mean 2.52 Å"}, "guest_off_that_site_A": 0.32, "guest_to_neighbours_A": {"Cu": [2.46, 2.5, 2.51, 2.57, 2.61, 2.64, 2.7, 2.77, 2.81]}, "largest_move_of_the_host_A": 0.04, "guest_Bader_charge_e": -0.77, "change_in_work_function_eV": -0.16, "segregation_energy_eV": -1.56}, "change_in_work_of_separation_eV_per_guest": {"r²SCAN": -1.54, "PBEsol": -1.37, "RPBE": -1.29}, "at_this_coverage": {"r²SCAN": {"J_m2": -0.37, "percent_of_the_clean_work": -11.8}}, "agreement": "The methods agree on the sign. In r²SCAN, PBEsol and RPBE it lowers the work of this parting, which isn't the easiest. They span 0.25 eV, or 16% of the largest."}}, "structure": {"about": "The lowest form at the boundary, relaxed in r²SCAN, in Å, from the guest outwards. The boundary is normal to z.", "cell": [[7.585, -4.379, 0.0], [7.585, 4.379, 0.0], [0.0, 0.0, 24.772]], "atoms": "S 0.00 0.00 0.00; Cu 0.00 1.48 2.05; Cu -1.28 -0.74 2.05; Cu 1.28 -0.74 2.05; Cu -1.27 -2.21 -0.05; Cu 1.28 2.21 -0.05; Cu -2.56 0.00 -0.05; Cu -1.28 2.21 -0.05; Cu 1.28 -2.22 -0.05; Cu 2.56 0.00 -0.05; Cu -1.27 0.74 -2.14; Cu 0.00 -1.48 -2.14; Cu 1.28 0.74 -2.14; Cu 0.00 -2.94 2.04; Cu 2.55 1.47 2.04; Cu -2.55 1.47 2.04; Cu -2.54 -1.47 -2.13; Cu 0.00 2.93 -2.13; Cu 2.55 -1.47 -2.13; Cu 0.00 0.00 4.09; Cu 2.52 -2.92 2.02; Cu 3.79 -0.73 2.02; Cu -2.52 -2.92 2.02; Cu 1.27 3.65 2.02; Cu -3.79 -0.72 2.03; Cu -1.27 3.65 2.03; Cu -3.79 2.19 -0.05; Cu -3.79 -2.19 -0.05; Cu 0.00 4.38 -0.05; Cu -3.78 0.72 -2.12; Cu -2.52 2.92 -2.12; Cu -1.26 -3.65 -2.12; Cu 2.53 2.92 -2.12; Cu 3.80 0.72 -2.12; Cu -1.26 -0.73 -4.18; Cu 0.01 1.46 -4.18; Cu 1.27 -0.73 -4.19; Cu -1.26 2.19 4.09; Cu -2.52 0.00 4.09; Cu -1.26 -2.19 4.09; Cu 1.27 2.19 4.09; Cu 2.53 0.00 4.09; Cu 1.27 -2.19 4.09; Cu -5.05 0.00 -0.05; Cu 5.06 0.00 -0.05; Cu -2.52 1.46 -4.19; Cu 0.01 -2.93 -4.19; Cu 2.54 1.46 -4.19; Cu -3.79 -0.73 -4.19; Cu -1.26 3.65 -4.19; Cu 3.80 -0.74 -4.19; Cu -3.78 -2.19 4.10; Cu 0.00 4.37 4.10; Cu 3.79 -2.19 4.10; Cu 0.01 -0.01 -6.25; Cu -1.25 0.72 6.16; Cu 0.01 -1.47 6.16; Cu 1.27 0.72 6.16; Cu -5.05 0.00 4.09; Cu 5.06 0.00 4.09; Cu -6.31 0.73 -2.12; Cu -5.05 1.45 -4.19; Cu 5.06 1.45 -4.19; Cu -2.51 -0.01 -6.25; Cu -1.25 2.18 -6.25; Cu -1.25 -2.20 -6.24; Cu 1.28 2.18 -6.24; Cu 1.28 -2.20 -6.25; Cu 2.54 -0.01 -6.25; Cu -2.52 -1.46 6.16; Cu 0.01 2.91 6.16; Cu 2.54 -1.46 6.16; Cu -3.78 0.72 6.15; Cu -2.52 2.91 6.15; Cu -1.26 -3.65 6.15; Cu 3.80 0.72 6.15; Cu -6.31 -0.73 -4.19; Cu -3.78 2.18 -6.25; Cu -3.78 -2.20 -6.25; Cu 0.01 4.37 -6.25; Cu -5.04 -0.01 -6.25; Cu 5.07 -0.01 -6.25; Cu -5.05 -1.46 6.15; Cu -1.25 -0.74 8.22; Cu 0.01 1.45 8.22; Cu 1.28 -0.74 8.22; Cu -1.24 0.72 -8.31; Cu 0.02 -1.47 -8.31; Cu 1.29 0.72 -8.31; Cu -2.52 1.45 8.22; Cu 0.01 -2.93 8.22; Cu 2.54 1.45 8.22; Cu -2.51 -1.47 -8.31; Cu 0.02 2.91 -8.31; Cu 2.55 -1.47 -8.31; Cu -6.31 0.73 6.15; Cu -3.78 -0.74 8.21; Cu -1.25 3.64 8.21; Cu -2.52 -2.93 8.21; Cu 3.80 -0.74 8.21; Cu -3.77 0.72 -8.31; Cu -2.51 2.91 -8.31; Cu -1.24 -3.66 -8.31; Cu 2.55 2.91 -8.31; Cu 3.81 0.72 -8.31; Cu -5.04 1.45 8.21; Cu 0.01 -0.01 10.28; Cu -6.31 -0.74 8.21; Cu -6.30 0.72 -8.31; Cu 0.02 1.45 -10.37; Cu -1.24 -0.74 -10.37; Cu 1.29 -0.74 -10.37; Cu -2.51 -0.01 10.28; Cu -1.25 2.18 10.28; Cu -1.25 -2.20 10.28; Cu 1.28 2.18 10.28; Cu 1.28 -2.20 10.28; Cu 2.54 -0.01 10.28; Cu -2.50 1.45 -10.37; Cu 0.02 -2.93 -10.37; Cu 2.55 1.45 -10.37; Cu -3.77 -0.74 -10.37; Cu -1.24 3.64 -10.37; Cu -2.50 -2.93 -10.37; Cu 3.82 -0.74 -10.37; Cu -3.78 2.18 10.28; Cu -3.78 -2.20 10.28; Cu -5.04 -0.01 10.27; Cu 5.07 -0.01 10.27; Cu -5.03 1.45 -10.37; Cu -6.30 -0.74 -10.37; Cu -1.25 0.72 12.33; Cu 0.02 -1.47 12.34; Cu 1.28 0.72 12.34; Cu -2.51 -1.47 12.34; Cu 0.02 2.91 12.34; Cu 2.55 -1.47 12.34; Cu -7.57 -0.01 10.28; Cu -3.77 0.72 12.33; Cu -2.51 2.91 12.33; Cu -1.24 -3.66 12.34; Cu 2.55 2.91 12.34; Cu 3.81 0.72 12.34; Cu -6.30 0.72 12.34"}, "run_times": ["relaxations with the learned potential PET-MAD, which propose the guest's sites, 3 runs (108 to 144 atoms): 130 to 303 s each on 16 vCPUs (AMD EPYC).", "r²SCAN relaxation, 10 runs (108 to 145 atoms): 79 to 509 s each on 8 vCPUs (AMD EPYC).", "r²SCAN single point, with a search for lower electronic states, in the DFT code, 6 runs (108 to 145 atoms): 354 to 921 s each on 16 vCPUs (AMD EPYC).", "r²SCAN single point, with a search for lower electronic states, in the DFT code, 5 runs (108 to 145 atoms): 29 to 79 s each on one H200.", "PBEsol stresses of the perfect crystal, for its lattice, in the DFT code (1 atoms): 4 s on 16 vCPUs (AMD EPYC).", "PBEsol single point, with a search for lower electronic states, in the DFT code, 2 runs (108 atoms): 319 to 324 s each on 8 vCPUs (AMD EPYC).", "RPBE stresses of the perfect crystal, for its lattice, in the DFT code (1 atoms): 5 s on 16 vCPUs (AMD EPYC).", "RPBE single point, with a search for lower electronic states, in the DFT code, 2 runs (108 atoms): 350 to 466 s each on 8 vCPUs (AMD EPYC).", "PBEsol single point, with a search for lower electronic states, in the DFT code (144 atoms): 26 s on one H100.", "PBEsol single point, with a search for lower electronic states, in the DFT code (144 atoms): 351 s on 16 vCPUs (AMD EPYC).", "RPBE single point, with a search for lower electronic states, in the DFT code, 4 runs (144 to 145 atoms): 24 to 72 s each on one H200.", "RPBE single point, with a search for lower electronic states, in the DFT code (144 atoms): 362 s on 16 vCPUs (AMD EPYC).", "r²SCAN relaxation (144 atoms): 144 s on 16 vCPUs (AMD EPYC).", "r²SCAN relaxation, 3 runs (144 to 145 atoms): 12 to 16 s each on one H200.", "r²SCAN relaxation (144 atoms): 17 s on one H100.", "PBEsol single point, with a search for lower electronic states, in the DFT code, 3 runs (144 to 145 atoms): 32 to 40 s each on one H200."]}